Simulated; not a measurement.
{"material": "Pm-3m LaCd(110) on P6₃/mmc InGaO₃(11-20)", "family": "metals on semiconductors and insulators", "design": {"substrate": "InGaO3", "film": "LaCd", "fit": 1}, "method": "One abrupt interface between two stoichiometric slabs in vacuum, at 0 K, with the film strained to the substrate. Indices are on the axes of each space group's standard setting. Each crystal was relaxed beforehand in r²SCAN+rVV10 in VASP. The learned potential PET-MAD ranked its faces and endings, and with D3 chose the arrangement, and but for magnetic metals and some other magnets set the film's thinning and inner displacements and each slab's far face, which DFT holds as they are. r²SCAN+rVV10 in our DFT code (PAW, 480 eV, dipole correction) relaxed up to 6 Å on each side of the interface, and the same atoms of each slab alone, for up to three pairs of endings. The values are those of the pair with the highest work of separation less the cost of its two cuts, which is the potential's less what the bare slabs gain in DFT. Band edges are those of the unstrained bulk crystals in HSE06, plus any spin–orbit shift from r²SCAN in VASP, lined up by the atoms' potentials in each slab's middle, and followed to the interface along any field there.", "check_against_measurements": {"summary": "The barriers were compared with published measurements on 249 pairs, whatever face was measured and with a pair's two barriers related by its measured gap, and were 0.45 eV off for electrons and 0.53 for holes (root mean square), with the largest misses on wide gaps. Their differences between two substrates under one metal beat predicting none, though for electrons only narrowly without the gaps of over 5 eV, but those between two metals on one substrate didn't: they were 0.44 eV off against 0.38, though 70% of those measured at 0.2 eV or more had the right sign. The works were compared with those of 62 pairs, mostly from liquid drops on ceramics or glass and then raised by 28% (the median by which the solid metals' calculated surface energies exceed their liquids' measured surface tensions), and were 0.76 J/m² too high on average, most of all on nitrides, SiC and diamond, and their differences were worse than predicting none (1.04 against 0.54 J/m²). The dipole is unchecked. Where two metals' barriers were calculated to differ by 0.65 eV or more, the measured difference was typically a third of that, so a ranking of metals is the calculation's, and may not hold in real contacts. The 25 electron barriers that were calculated at 0.6 eV or less, with 1.5 eV or more for holes, were 0.5 eV too low on average. About a fifth of the library was added after this comparison: most of its magnets, ordered alloys and semimetals, every crystal of over 24 atoms, and those with Pr, Nd or a noble gas. Eleven electron barriers with those metals, seven of them Cr's, were then 0.77 eV off, or 0.43 without Cr on BN, which was 2.2 eV too low. Three more were stopped unfinished.", "properties": {"electron barrier": {"bar": "missed, with an error in a change of substrate of 0.63 eV, against a bar of 0.40 and 1.31 for predicting no change", "least_change_taken_as_resolved": "0.65 eV"}, "hole barrier": {"bar": "missed, with an error in a change of substrate of 0.80 eV, against a bar of 0.40 and 1.71 for predicting no change", "least_change_taken_as_resolved": "0.8 eV"}}, "failed": {"a barrier's change between two metals on one substrate": "an error of 0.44 eV, against a bar of 0.40 and 0.38 for predicting no change", "work of separation": "an error in a change of 1.04 J/m², against a bar of 0.45 and 0.54 for predicting no change"}}, "known_limit": "Against measurements of liquid metals on crystals with a gap, this method's works of separation did worse than predicting no change. They are those of ideal, clean faces, and can be many times the measured ones, above all on diamond, SiC and nitrides.", "warnings": ["Nothing tests how far the two crystals would react in time, or whether this interface could be grown. Other faces, endings or oxygen contents can give very different values."], "caution": "Some of these results are doubtful; see the notes after them.", "substrate": {"formula": "InGaO3", "space_group": "P6_3/mmc", "lattice_lengths_A": [3.322, 3.322, 12.027], "face": "(11-20)", "cells_in_the_ending": 1, "outer_planes_before_relaxing": "In₂Ga₂O₆, In₂Ga₂O₆ at 1.7 Å", "on_the_relaxed_bare_face": "each element's outermost atom lies at a depth of 0.0 Å for O, 0.2 Å for In and 0.3 Å for Ga", "hse06_gap_eV": 3.3, "r2scan_rvv10_gap_without_spin_orbit_coupling_eV": 2.19, "spin_orbit_coupling_included": true, "bare_ionisation_energy_eV": 7.21, "bare_electron_affinity_eV": 3.92}, "film": {"formula": "LaCd", "space_group": "Pm-3m", "lattice_lengths_A": [3.905, 3.905, 3.905], "face": "(110)", "cells_in_the_ending": 1, "outer_planes_before_relaxing": "LaCd, LaCd at 2.8 Å", "on_the_relaxed_bare_face": "each element's outermost atom lies at a depth of 0.0 Å for Cd and 0.0 Å for La", "note": "The lattice lengths are the unstrained crystal's, and the bare levels the strained film's.", "bare_work_function_eV": 3.28}, "fit": "3 cells of LaCd(110) on 1 of InGaO₃(11-20), with [1-10] along [1-100], in 69.2 Å² and 140 atoms; the film is strained by +4.2% and +2.7% in the plane and −3.1% along its normal", "values": {"electron_barrier_eV": -0.27, "hole_barrier_eV": 3.57, "work_of_separation_J_per_m2": 2.5, "shortest_distance_across_A": 2.21, "interface_dipole_eV": -0.37}, "standard_errors": {"electron_barrier_eV": 0.27, "hole_barrier_eV": 0.27, "interface_dipole_eV": 0.27}, "definitions": {"electron_barrier_eV": "The substrate's conduction edge less the Fermi level.", "hole_barrier_eV": "The Fermi level less the substrate's valence edge.", "work_of_separation_J_per_m2": "The energy to part the interface into two relaxed slabs, with the film still strained.", "shortest_distance_across_A": "The shortest distance between an atom of the substrate and one of the film.", "interface_dipole_eV": "How far joining raises the film's levels against the substrate's, from where a common vacuum level puts them.", "standard_errors": "Rough allowances for tied endings, a field in a slab, charge in r²SCAN's bands or a semimetal's gap on the k-mesh. They aren't statistical, and leave out the method's own error."}, "search": ["the learned potential PET-MAD, with D3's dispersion, relaxed 32 placings, and has a work of separation of 2.64 J/m² for this one", "InGaO₃ ends, before relaxing and in one cell of its face, in In₂Ga₂O₆, In₂Ga₂O₆ at 1.7 Å", "LaCd ends, before relaxing and in one cell of its face, in LaCd, LaCd at 2.8 Å"], "other_endings": [], "bonding": "shortest distance across 2.21 Å (La–O, the film's atom first); contacts within 1.17 times their covalent radii and 0.7 Å of both atoms' shortest: La–O 10.1 per nm² at 2.21–2.87 Å, Cd–In 1.4 per nm² at 2.83 Å", "structure": {"cell_A": [[5.753, 0.0, 0.0], [0.0, 12.027, 0.0], [0.0, 0.0, 43.2]], "symbols": "In In Ga Ga O O O O O O In In Ga Ga O O O O O O In In Ga Ga O O O O O O In In Ga Ga O O O O O O In In Ga Ga O O O O O O In In Ga Ga O O O O O O In In Ga Ga O O O O O O In In Ga Ga O O O O O O In In Ga Ga O O O O O O In In Ga Ga O O O O O O In In Ga Ga O O O O O O La Cd La Cd La Cd La Cd La Cd La Cd La Cd La Cd La Cd La Cd La Cd La Cd La Cd La Cd La Cd", "substrate_atoms": 110, "positions_from_the_learned_potential_A": [[5.73, 11.67, 6.73], [0.03, 5.65, 6.73], [4.19, 2.96, 6.81], [1.57, 8.97, 6.81], [0.24, 3.33, 6.63], [5.51, 9.35, 6.63], [4.14, 1.07, 6.57], [1.91, 10.85, 6.53], [1.61, 7.08, 6.57], [3.85, 4.84, 6.53], [2.87, 0.06, 8.15], [2.88, 6.08, 8.15], [1.09, 2.98, 8.26], [4.67, 9.0, 8.26], [2.98, 2.9, 8.27], [2.77, 8.91, 8.27], [0.97, 1.01, 8.17], [4.65, 10.97, 8.43], [4.79, 7.02, 8.17], [1.11, 4.96, 8.43], [5.74, 0.05, 9.94], [0.01, 6.07, 9.94], [3.88, 3.02, 9.96], [1.87, 9.03, 9.96], [0.05, 2.94, 9.9], [5.7, 8.95, 9.89], [3.82, 1.06, 9.94], [1.88, 10.99, 9.89], [1.93, 7.07, 9.94], [3.88, 4.97, 9.89], [2.88, 0.0, 11.58], [2.88, 6.01, 11.58], [0.96, 3.01, 11.58], [4.79, 9.02, 11.58], [2.88, 3.01, 11.58], [2.88, 9.02, 11.58], [0.96, 1.05, 11.58], [4.79, 10.98, 11.58], [4.79, 7.07, 11.58], [0.96, 4.96, 11.58], [5.75, 0.0, 13.24], [5.75, 6.01, 13.24], [3.84, 3.01, 13.24], [1.92, 9.02, 13.24], [5.75, 3.01, 13.24], [5.75, 9.02, 13.24], [3.84, 1.05, 13.24], [1.92, 10.98, 13.24], [1.92, 7.07, 13.24], [3.84, 4.96, 13.24], [2.88, 0.0, 14.9], [2.88, 6.01, 14.9], [0.96, 3.01, 14.9], [4.79, 9.02, 14.9], [2.88, 3.01, 14.9], [2.88, 9.02, 14.9], [0.96, 1.05, 14.9], [4.79, 10.98, 14.9], [4.79, 7.07, 14.9], [0.96, 4.96, 14.9], [5.75, 0.0, 16.56], [5.75, 6.01, 16.56], [3.84, 3.01, 16.56], [1.92, 9.02, 16.56], [5.75, 3.01, 16.56], [5.75, 9.02, 16.56], [3.84, 1.05, 16.56], [1.92, 10.98, 16.56], [1.92, 7.07, 16.56], [3.84, 4.96, 16.56], [2.88, 0.0, 18.22], [2.88, 6.01, 18.22], [0.96, 3.01, 18.22], [4.79, 9.02, 18.22], [2.88, 3.01, 18.22], [2.88, 9.02, 18.22], [0.96, 1.05, 18.22], [4.79, 10.98, 18.22], [4.79, 7.07, 18.22], [0.96, 4.96, 18.22], [5.74, 12.0, 19.95], [0.01, 6.02, 19.85], [3.84, 3.02, 19.82], [1.89, 9.01, 19.83], [5.74, 3.03, 19.86], [5.73, 9.04, 19.9], [3.86, 1.04, 19.94], [1.89, 10.96, 19.94], [1.9, 7.07, 19.86], [3.86, 4.99, 19.9], [2.85, 12.01, 21.51], [2.92, 6.09, 21.46], [0.94, 3.09, 21.46], [4.78, 8.98, 21.51], [2.86, 3.07, 21.44], [2.8, 8.84, 21.54], [1.05, 1.11, 21.63], [4.69, 10.95, 21.73], [4.82, 7.04, 21.59], [1.03, 5.06, 21.57], [0.66, 1.2, 23.82], [0.09, 5.94, 23.36], [3.7, 3.39, 23.05], [1.87, 9.31, 23.11], [5.5, 3.07, 22.95], [0.09, 9.03, 23.14], [2.72, 2.28, 24.13], [2.36, 11.09, 23.4], [3.0, 8.5, 24.36], [3.53, 5.23, 23.39], [3.11, 2.39, 36.67], [0.23, 4.39, 36.65], [0.23, 2.39, 34.04], [3.1, 4.39, 34.12], [3.1, 2.39, 31.41], [0.23, 4.39, 31.41], [0.22, 2.49, 28.85], [3.02, 4.61, 28.55], [3.37, 2.24, 26.26], [0.3, 4.44, 26.23], [3.11, 6.4, 36.67], [0.23, 8.4, 36.65], [0.23, 6.4, 34.04], [3.1, 8.4, 34.12], [3.1, 6.4, 31.41], [0.23, 8.4, 31.41], [0.14, 6.42, 28.76], [2.96, 8.41, 28.55], [3.12, 6.5, 25.45], [0.56, 8.51, 26.43], [3.11, 10.4, 36.67], [0.23, 0.38, 36.65], [0.23, 10.41, 34.04], [3.1, 0.39, 34.12], [3.1, 10.41, 31.41], [0.23, 0.38, 31.41], [0.02, 10.39, 28.85], [2.89, 0.11, 28.64], [4.41, 10.44, 24.38], [0.52, 0.24, 26.49]], "relaxed_positions_A": [[5.73, 11.67, 6.73], [0.03, 5.65, 6.73], [4.19, 2.96, 6.81], [1.57, 8.97, 6.81], [0.24, 3.33, 6.63], [5.51, 9.35, 6.63], [4.14, 1.07, 6.57], [1.91, 10.85, 6.53], [1.61, 7.08, 6.57], [3.85, 4.84, 6.53], [2.87, 0.06, 8.15], [2.88, 6.08, 8.15], [1.09, 2.98, 8.26], [4.67, 9.0, 8.26], [2.98, 2.9, 8.27], [2.77, 8.91, 8.27], [0.97, 1.01, 8.17], [4.65, 10.97, 8.43], [4.79, 7.02, 8.17], [1.11, 4.96, 8.43], [5.74, 0.05, 9.94], [0.01, 6.07, 9.94], [3.88, 3.02, 9.96], [1.87, 9.03, 9.96], [0.05, 2.94, 9.9], [5.7, 8.95, 9.89], [3.82, 1.06, 9.94], [1.88, 10.99, 9.89], [1.93, 7.07, 9.94], [3.88, 4.97, 9.89], [2.88, 0.0, 11.58], [2.88, 6.01, 11.58], [0.96, 3.01, 11.58], [4.79, 9.02, 11.58], [2.88, 3.01, 11.58], [2.88, 9.02, 11.58], [0.96, 1.05, 11.58], [4.79, 10.98, 11.58], [4.79, 7.07, 11.58], [0.96, 4.96, 11.58], [5.75, 0.0, 13.24], [5.75, 6.01, 13.24], [3.84, 3.01, 13.24], [1.92, 9.02, 13.24], [5.75, 3.01, 13.24], [5.75, 9.02, 13.24], [3.84, 1.05, 13.24], [1.92, 10.98, 13.24], [1.92, 7.07, 13.24], [3.84, 4.96, 13.24], [2.88, 0.0, 14.9], [2.88, 6.01, 14.9], [0.96, 3.01, 14.9], [4.79, 9.02, 14.9], [2.88, 3.01, 14.9], [2.88, 9.02, 14.9], [0.96, 1.05, 14.9], [4.79, 10.98, 14.9], [4.79, 7.07, 14.9], [0.96, 4.96, 14.9], [5.75, 0.0, 16.56], [5.75, 6.01, 16.56], [3.84, 3.01, 16.56], [1.92, 9.02, 16.56], [5.75, 3.01, 16.56], [5.75, 9.02, 16.56], [3.84, 1.05, 16.56], [1.92, 10.98, 16.56], [1.92, 7.07, 16.56], [3.84, 4.96, 16.56], [2.88, 0.0, 18.22], [2.88, 6.01, 18.22], [0.96, 3.01, 18.22], [4.79, 9.02, 18.22], [2.88, 3.01, 18.22], [2.88, 9.02, 18.22], [0.96, 1.05, 18.22], [4.79, 10.98, 18.22], [4.79, 7.07, 18.22], [0.96, 4.96, 18.22], [5.75, 12.01, 19.96], [0.0, 6.03, 19.87], [3.85, 3.02, 19.84], [1.89, 9.01, 19.84], [5.75, 3.01, 19.85], [5.74, 9.03, 19.88], [3.86, 1.05, 19.91], [1.9, 10.96, 19.91], [1.9, 7.07, 19.86], [3.85, 4.99, 19.9], [2.88, 12.01, 21.49], [2.9, 6.08, 21.52], [0.96, 3.08, 21.47], [4.78, 9.0, 21.5], [2.89, 3.06, 21.47], [2.8, 8.89, 21.54], [1.08, 1.1, 21.61], [4.71, 10.96, 21.63], [4.81, 7.07, 21.59], [1.01, 5.02, 21.53], [0.74, 1.15, 23.83], [0.17, 6.09, 23.33], [3.77, 3.37, 23.07], [1.87, 9.31, 23.11], [5.57, 3.0, 22.98], [0.07, 9.08, 23.14], [2.77, 2.23, 24.14], [2.4, 11.1, 23.38], [2.97, 8.52, 24.38], [3.67, 5.21, 23.41], [3.14, 2.34, 36.76], [0.26, 4.35, 36.74], [0.25, 2.35, 34.13], [3.12, 4.35, 34.2], [3.13, 2.35, 31.49], [0.25, 4.35, 31.49], [0.11, 2.42, 28.95], [2.89, 4.55, 28.64], [3.34, 2.24, 26.27], [0.33, 4.39, 26.26], [3.14, 6.35, 36.76], [0.26, 8.36, 36.74], [0.25, 6.36, 34.13], [3.12, 8.36, 34.2], [3.13, 6.36, 31.49], [0.25, 8.36, 31.49], [0.01, 6.36, 28.82], [2.8, 8.36, 28.58], [3.11, 6.52, 25.42], [0.44, 8.36, 26.42], [3.14, 10.36, 36.76], [0.26, 0.34, 36.74], [0.25, 10.36, 34.13], [3.12, 0.34, 34.2], [3.13, 10.36, 31.49], [0.25, 0.34, 31.49], [-0.12, 10.34, 28.85], [2.74, 0.12, 28.7], [4.4, 10.43, 24.43], [0.47, 0.33, 26.52]], "largest_force_eV_per_A": 0.053}, "notes_on_the_results": {"warnings": ["The Fermi level has reached r²SCAN's own conduction band, whose carriers hold it back, so the barriers are less sure. The edges are read just behind the relaxed atoms.", "A negative barrier's size isn't reliable, since the edges were corrected after the charge had settled, and the k-mesh misses the band's extremum. It means that there is little or no barrier, and that the other is about the gap.", "The joined cell has rearranged, moving an atom of O in InGaO₃ by 2.2 Å and an atom of La in LaCd by 2.1 Å, and another search could end elsewhere.", "The crystals have begun to react or mix, and the values include that. These atoms have lost at least half of their shortest bonds to their own crystal, and are bonded to the other: 1 O of InGaO₃ (from In to La) and 1 La of LaCd (from Cd to O).", "In the joined cell, through much of the slab of LaCd, some distances between neighbours have changed by about 0.3 Å beyond any strain, so it may no longer have the structure that is named."]}, "run_times": ["structure search with the learned potential PET-MAD and D3 (140 atoms): 570 s on 16 vCPUs (AMD EPYC).", "r²SCAN+rVV10 potentials and edges of a bulk crystal in our DFT code (10 atoms): 6 s on 16 vCPUs (AMD EPYC).", "HSE06 band edges of a bulk crystal in our DFT code (10 atoms): 8 s on 16 vCPUs (AMD EPYC).", "r²SCAN+rVV10 relaxation of a slab in our DFT code, 3 runs (30 to 140 atoms): 77 to 381 s each on 16 vCPUs (AMD EPYC, Intel Xeon).", "r²SCAN+rVV10 single point of a slab in our DFT code (140 atoms): 228 s on 60 vCPUs (Intel Xeon).", "r²SCAN+rVV10 single point of a slab in our DFT code, 2 runs (30 to 110 atoms): 81 to 147 s each on 16 vCPUs (AMD EPYC)."]}